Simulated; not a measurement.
{"subject": "Diffusion of S in place of Si, with one Si vacancy, along the coincidence interface of tetragonal WSi2(110) with Ta-terminated WC-type TaN(0001)", "series": ["Vacancies, alone or with a guest, diffusing along the coincidence interface of tetragonal WSi2(110) with Ta-terminated WC-type TaN(0001), in which the moving element changes", "Diffusion of S in place of Si, with one Si vacancy, along interfaces of WSi2 (C11b), in which the liner or cap changes"], "method": "Plane-wave PAW r²SCAN, at a cutoff of 510 eV, with no spin–orbit coupling, zero-point energy, tunnelling or entropy. The periodic cell has 135 sites and one defect, 9.0 Å from its images. Its size is fixed, as are the atoms at its second interface, 13.7 Å away through the WSi2 and 11.0 Å on the other side. The perfect crystal's cell has 81 sites, and meshes that are about as dense. The perfect crystal's lowest form was also relaxed in r²SCAN in a cell of 432 sites. That changes its lowest energy by -0.25 eV in r²SCAN, -0.20 eV in PBEsol and -0.20 eV in RPBE, and the segregation energies count from there. The perfect crystal's barriers are still the smaller cell's. A learned potential proposed the defect's forms and the hops between them, some of several atoms at once, from 4.5 Å into the WSi2, where heights are negative, to 1.0 Å beyond the interface. The guest wasn't tried on the sites of the TaN or inside that, where it may lie lower. An optimiser of ours then relaxed on r²SCAN's forces the forms that might be lowest, and the forms and saddles of the lowest routes, aiming at 0.03 eV/Å, on 6 k-points and with a Gaussian smearing of 0.25 eV. Those runs had no spin. It passed by those of the host's hops that the potential, corrected by the case's DFT results, put about 0.3 eV or more under their route's top. For some lesser hop it found only a path that stays under the route's top, and no saddle. Hops in which atoms pass from site to site in a ring round the cell, or that take an antisite about half its width from the rest of the defect, were left out. Each relaxed hop was traced from end to end, in steps that move no atom by more than about 1 Å, so a short one may have no points but its ends and its top. No frequencies were calculated. Each energy is a single point on 34 k-points, with a search for lower electronic states, extrapolated from a smearing of 0.15 eV. There the program solves a few k-points and interpolates to the rest, and the search's trials take a coarser mesh. The other methods are such single points on r²SCAN's deciding structures, on 34 k-points, scaled to their own volume of WSi2: PBEsol (480 eV, lengths × 0.9988) and RPBE (480 eV, lengths × 1.011). Lengths, charges and moments are r²SCAN's. A route is a chain of hops that carries S on without end, at least partly along the named direction, and its migration barrier is its highest point over that defect's lowest form. A guest and its vacancy or extra atom travel together, within about half the cell's width, so routes on which they part are left out. Of the host's atoms only Si was sent from site to site, so forms and routes with antisites weren't sought, though any that turned up count. They could raise or lower the barrier. Each migration barrier counts from the lowest state in its own cell, so where the interface binds the mover it can have a higher one than the crystal and still carry more.", "known_errors": "In random cases without a gap, a second search, twice as hard and on another potential, changed the easiest direction's value by 0.03 eV on average (2% of the mean value), and by over 0.1 eV in 4 of 32, and the other direction's by 0.02 eV on average (1% of the mean value), and by over 0.1 eV in 3 of 32. In tests, mostly of metals' grain boundaries, a new search in a cell of about twice the area changed the easiest direction's value by 0.15 eV on average (8% of the mean value), and by over 0.1 eV in 7 of 12, and the other direction's by 0.13 eV on average (6% of the mean value), and by over 0.1 eV in 3 of 11. One ordered boundary or interface at 0 K isn't a real one, which is more disordered and has many routes. In MoSi2 and WSi2 a defect's energy can converge slowly with the cell's size. So a weak binding's sign may differ at a lower coverage. ", "lab_check": "This sort missed its lab check, of activation energies along wires' interfaces. Differences between liners or caps were off by 0.39 eV, or 128% of their measured size. Real liners and caps are often amorphous, and ours are crystals.", "clean_interface": {"method": "r²SCAN", "surface_cells_of_wire_and_partner": [4, 9], "angle_between_their_shortest_lattice_vectors_deg": 0.2, "wire_strain_percent": 0, "partner_principal_strains_percent": [3.1, 2.3], "wire_thickness_A": 13.7, "partner_thickness_A": 11.0, "wire_atoms_in_a_full_layer": 12, "wire_atoms_added_at_the_interface": 0, "wires_outer_layers": [{"atoms": 12, "spacing_from_the_partners_first_layer_A": 2.37}], "pairs_across_the_interface": {"Si-N": {"shortest_A": 3.71}, "Si-Ta": {"shortest_A": 2.53, "within_3.37_A": {"pairs_per_nm2": 26.8, "mean_A": 2.85}}, "W-N": {"shortest_A": 3.86}, "W-Ta": {"shortest_A": 2.58, "within_3.98_A": {"pairs_per_nm2": 24.0, "mean_A": 3.27}}}, "work_of_separation_J_m2": 4.76, "work_of_parting_one_layer_within_the_wire_J_m2": 4.04, "found_by": "learned potentials' searches over translations and the number of the wire's formula units, with the lowest forms relaxed in r²SCAN. The orientation and termination were chosen, and the interface was kept sharp."}, "in_the_perfect_crystal": [{"defect": "S in place of Si, with one Si vacancy", "searched": {"PET-MAD": {"starts": 42, "forms": 12, "paths": 23}, "r²SCAN": {"forms": 3, "paths": 2, "further_tops_looked_at": 1}}, "forms": [{"form": "A", "S": {"neighbours_A": {"W": [2.46, 2.46, 2.47, 2.47]}, "next_atom_beyond_those_A": 2.88, "Voronoi_volume_A3": 15.8, "from_the_nearest_Si_site_A": 0.39, "Bader_charge_e": -0.94}, "emptiest_Si_site_before_it_was_emptied": {"neighbours_A": {"Si": [2.58, 2.63, 2.63, 2.63, 2.63, 3.21, 3.21, 3.21, 3.21], "W": [2.61, 2.61, 2.61, 2.61, 2.61]}, "next_atom_beyond_those_A": 4.12, "Voronoi_volume_A3": 13.4}, "nearest_atom_to_that_site_now_A": 2.19, "S_to_that_A": 2.19, "over_the_lowest_form_eV": {"r²SCAN": 0.0}}, {"form": "B", "S": {"neighbours_A": {"W": [2.43, 2.58, 2.58, 2.58, 2.86], "Si": [2.65, 2.66, 2.7, 2.86, 3.03, 3.03]}, "next_atom_beyond_those_A": 3.38, "Voronoi_volume_A3": 15.2, "from_the_nearest_Si_site_A": 0.24, "Bader_charge_e": -0.89}, "emptiest_Si_site_before_it_was_emptied": {"neighbours_A": {"Si": [2.58, 2.63, 2.63, 2.63, 2.63, 3.21, 3.21, 3.21, 3.21], "W": [2.61, 2.61, 2.61, 2.61, 2.61]}, "next_atom_beyond_those_A": 4.12, "Voronoi_volume_A3": 13.4}, "nearest_atom_to_that_site_now_A": 2.41, "S_to_that_A": 2.41, "over_the_lowest_form_eV": {"r²SCAN": 0.41}}, {"form": "C", "S": {"neighbours_A": {"W": [2.52, 2.52, 2.56, 2.56, 2.66], "Si": [2.61, 2.68, 2.68, 2.76, 2.76]}, "next_atom_beyond_those_A": 3.23, "Voronoi_volume_A3": 13.8, "from_the_nearest_Si_site_A": 0.09, "Bader_charge_e": -0.95}, "emptiest_Si_site_before_it_was_emptied": {"neighbours_A": {"Si": [2.58, 2.63, 2.63, 2.63, 2.63, 3.21, 3.21, 3.21, 3.21], "W": [2.61, 2.61, 2.61, 2.61, 2.61]}, "next_atom_beyond_those_A": 4.12, "Voronoi_volume_A3": 13.4}, "nearest_atom_to_that_site_now_A": 2.43, "S_to_that_A": 3.16, "over_the_lowest_form_eV": {"r²SCAN": 0.57}}], "main_hops": [{"hop": 1, "between_forms": ["B", "B"], "atoms_that_move_A": [["S", 2.19]], "S_at_the_top": {"neighbours_A": {"W": [2.32, 2.37, 2.64], "Si": [2.38, 2.43]}, "next_atom_beyond_those_A": 2.99, "Voronoi_volume_A3": 16.4, "Bader_charge_e": -0.98}, "top_over_its_two_ends_eV": {"r²SCAN": [0.75, 0.75]}, "top_over_the_lowest_form_eV": {"r²SCAN": 1.16}}, {"hop": 2, "between_forms": ["B", "C"], "atoms_that_move_A": [["Si", 2.45]], "Si_at_the_top": {"neighbours_A": {"Si": [2.35, 2.37], "W": [2.38, 2.4]}, "next_atom_beyond_those_A": 2.83, "Voronoi_volume_A3": 16.4, "Bader_charge_e": 0.05}, "top_over_its_two_ends_eV": {"r²SCAN": [0.87, 0.71]}, "top_over_the_lowest_form_eV": {"r²SCAN": 1.28}}], "lowest_route_in_any_direction": {"hops_in_a_repeat": 10, "repeat_A": 4.54, "highest_hop": 2, "migration_barrier_eV": {"r²SCAN": 1.28, "PBEsol": 1.22, "RPBE": 1.17}}}], "at_the_interface": [{"defect": "S in place of Si, with one Si vacancy", "searched": {"PET-MAD": {"starts": 272, "forms": 239, "paths": 386}, "r²SCAN": {"forms": 36, "paths": 22, "further_tops_looked_at": 3}}, "forms": [{"form": "A", "S": {"height_A": -0.55, "neighbours_A": {"W": [2.37, 2.43], "Ta": [2.38, 2.42, 2.61]}, "next_atom_beyond_those_A": 3.11, "Voronoi_volume_A3": 16.6, "from_the_nearest_Si_site_A": 1.23, "Bader_charge_e": -1.12}, "emptiest_Si_site_before_it_was_emptied": {"height_A": -1.42, "neighbours_A": {"W": [2.46, 2.59, 2.61, 2.68], "Si": [2.46, 2.53, 2.58, 2.67, 3.05, 3.06], "Ta": [2.53]}, "next_atom_beyond_those_A": 3.83, "Voronoi_volume_A3": 13.3}, "nearest_atom_to_that_site_now_A": 1.7, "S_to_that_A": 1.7, "over_the_lowest_form_eV": {"r²SCAN": 0.0}}, {"form": "B", "S": {"height_A": -0.55, "neighbours_A": {"Ta": [2.38, 2.41, 2.7], "W": [2.38, 2.46]}, "next_atom_beyond_those_A": 3.05, "Voronoi_volume_A3": 16.9, "from_the_nearest_Si_site_A": 1.08, "Bader_charge_e": -1.1}, "emptiest_Si_site_before_it_was_emptied": {"height_A": -1.1, "neighbours_A": {"Si": [2.51, 2.58, 2.7, 2.73], "W": [2.55, 2.64, 2.66, 2.71], "Ta": [2.63, 2.88]}, "next_atom_beyond_those_A": 3.27, "Voronoi_volume_A3": 14.3}, "nearest_atom_to_that_site_now_A": 2.0, "S_to_that_A": 2.01, "over_the_lowest_form_eV": {"r²SCAN": 1.1}}, {"form": "C", "S": {"height_A": -0.92, "neighbours_A": {"W": [2.38, 2.45, 2.46, 2.98], "Ta": [2.5, 2.69], "Si": [2.69, 2.85, 2.9, 2.92]}, "next_atom_beyond_those_A": 3.15, "Voronoi_volume_A3": 14.2, "from_the_nearest_Si_site_A": 0.21, "Bader_charge_e": -1.1}, "emptiest_Si_site_before_it_was_emptied": {"height_A": -1.42, "neighbours_A": {"W": [2.46, 2.59, 2.61, 2.68], "Si": [2.46, 2.53, 2.58, 2.67, 3.05, 3.06], "Ta": [2.53]}, "next_atom_beyond_those_A": 3.83, "Voronoi_volume_A3": 13.3}, "nearest_atom_to_that_site_now_A": 1.82, "S_to_that_A": 4.51, "host_atoms_well_off_their_sites": 1, "over_the_lowest_form_eV": {"r²SCAN": 1.47}}, {"form": "D", "S": {"height_A": -1.04, "neighbours_A": {"W": [2.46, 2.47, 2.53, 2.74], "Ta": [2.54, 2.71], "Si": [2.67, 2.83, 2.85, 2.88]}, "next_atom_beyond_those_A": 3.29, "Voronoi_volume_A3": 14.3, "from_the_nearest_Si_site_A": 0.13, "Bader_charge_e": -1.07}, "emptiest_Si_site_before_it_was_emptied": {"height_A": -1.41, "neighbours_A": {"W": [2.47, 2.54, 2.59, 2.72], "Si": [2.47, 2.57, 2.59, 2.67, 3.03, 3.09], "Ta": [2.53]}, "next_atom_beyond_those_A": 3.78, "Voronoi_volume_A3": 13.4}, "nearest_atom_to_that_site_now_A": 2.04, "S_to_that_A": 4.36, "over_the_lowest_form_eV": {"r²SCAN": 1.52}}, {"form": "E", "S": {"height_A": -1.02, "neighbours_A": {"W": [2.44, 2.48, 2.49, 2.79], "Ta": [2.59, 2.75], "Si": [2.68, 2.77, 2.88, 2.89]}, "next_atom_beyond_those_A": 3.1, "Voronoi_volume_A3": 14.2, "from_the_nearest_Si_site_A": 0.12, "Bader_charge_e": -1.09}, "emptiest_Si_site_before_it_was_emptied": {"height_A": -1.14, "neighbours_A": {"W": [2.58, 2.59, 2.62, 2.7], "Si": [2.59, 2.64, 2.66, 2.68, 3.24, 3.27], "Ta": [2.64, 2.9, 3.35]}, "next_atom_beyond_those_A": 3.77, "Voronoi_volume_A3": 14.3}, "nearest_atom_to_that_site_now_A": 2.29, "S_to_that_A": 4.29, "over_the_lowest_form_eV": {"r²SCAN": 2.25}}], "main_hops": [{"hop": 1, "between_forms": ["D", "B"], "atoms_that_move_A": [["Si", 2.23], ["S", 2.09], ["Si", 1.0], ["Si", 0.89], ["W", 0.83]], "S_at_the_top": {"height_A": -0.67, "neighbours_A": {"Ta": [2.33, 2.67], "W": [2.38, 2.56], "Si": [2.54]}, "next_atom_beyond_those_A": 2.98, "Voronoi_volume_A3": 16.1, "Bader_charge_e": -1.08}, "top_over_its_two_ends_eV": {"r²SCAN": [0.9, 1.32]}, "top_over_the_lowest_form_eV": {"r²SCAN": 2.42}}, {"hop": 2, "between_forms": ["E", "C"], "atoms_that_move_A": [["Si", 2.44], ["Si", 1.74]], "Si_at_the_top": {"height_A": -0.95, "neighbours_A": {"W": [2.46, 2.55], "Ta": [2.55, 2.79], "Si": [2.61, 2.92, 2.94]}, "next_atom_beyond_those_A": 3.21, "Voronoi_volume_A3": 17.9, "Bader_charge_e": -0.31}, "top_over_its_two_ends_eV": {"r²SCAN": [0.28, 1.07]}, "top_over_the_lowest_form_eV": {"r²SCAN": 2.54}}], "lowest_route_along_[-111]": {"hops_in_a_repeat": 18, "repeat_A": {"[-111]": 4.46, "the normal to [-111]": 7.85}, "highest_hop": 2, "migration_barrier_eV": {"r²SCAN": 2.54, "PBEsol": 2.19, "RPBE": 2.24}}, "lowest_route_along_the_normal_to_[-111]": {"hops_in_a_repeat": 18, "repeat_A": {"[-111]": 4.46, "the normal to [-111]": 7.85}, "highest_hop": 2, "migration_barrier_eV": {"r²SCAN": 2.54, "PBEsol": 2.19, "RPBE": 2.24}}}], "result": {"in the perfect crystal": {"migration_barrier_eV": {"r²SCAN": 1.28, "PBEsol": 1.22, "RPBE": 1.17}}, "along [-111]": {"migration_barrier_eV": {"r²SCAN": 2.54, "PBEsol": 2.19, "RPBE": 2.24}}, "along the normal to [-111]": {"migration_barrier_eV": {"r²SCAN": 2.54, "PBEsol": 2.19, "RPBE": 2.24}}, "segregation_energy_eV_negative_if_bound": {"r²SCAN": -2.1, "PBEsol": -1.89, "RPBE": -1.93}, "easiest_top_over_the_lowest_state_in_the_perfect_crystal_eV": {"r²SCAN": 0.44, "PBEsol": 0.3, "RPBE": 0.31}, "easiest_direction_less_the_perfect_crystal_eV": {"r²SCAN": 1.26, "PBEsol": 0.96, "RPBE": 1.07}, "agreement": "The methods agree on the sign. In r²SCAN, PBEsol and RPBE the migration barrier is higher along the interface. They span 0.30 eV, or 24% of the largest.", "with_the_segregation_energy_counted": {"about": "That difference plus the segregation energy is the change in the activation energy of the flux that this defect carries, while it's dilute and in equilibrium with the perfect crystal. A strongly bound one soon fills its sites, and then gains less. Another defect may carry more.", "easiest_direction_less_the_perfect_crystal_eV": {"r²SCAN": -0.84, "PBEsol": -0.93, "RPBE": -0.85}, "agreement": "The methods agree on the sign. In r²SCAN, PBEsol and RPBE that flux has a lower activation energy along the interface. They span 0.09 eV, or 10% of the largest."}, "log10_rates": {"about": "The common logarithm of (kT/h) exp(−E/kT), per second, with that migration barrier as E. The prefactor is assumed, and entropies and correlation are left out, so it may be off by a few powers of ten. It's for a defect that is already there.", "at_100_C": {"easiest direction": {"r²SCAN": -21.4, "PBEsol": -16.7, "RPBE": -17.4, "spread": 4.7}, "perfect crystal": {"r²SCAN": -4.4, "PBEsol": -3.6, "RPBE": -2.9, "spread": 1.5}}, "at_400_C": {"easiest direction": {"r²SCAN": -5.9, "PBEsol": -3.2, "RPBE": -3.6, "spread": 2.7}, "perfect crystal": {"r²SCAN": 3.6, "PBEsol": 4.0, "RPBE": 4.4, "spread": 0.8}}}}, "structures": {"of": "S in place of Si, with one Si vacancy, at the interface, relaxed in r²SCAN", "cell_A": [[9.0291, 0.0, 0.0], [4.4596, 7.8509, 0.0], [-0.1231, 0.2119, 24.719]], "interface_at_z_A": 12.36, "symbols": "W W W W N N N N N N N N N Ta Ta Ta Ta Ta Ta Ta Ta Ta Si Si Si Si Si Si Si Si W W W W W W W W W W W W W W W W W W W W Ta Ta Ta Ta Ta Ta Ta Ta Ta N N N N N N N N N Ta Ta Ta Ta Ta Ta Ta Ta Ta N N N N N N N N N Ta Ta Ta Ta Ta Ta Ta Ta Ta Si Si Si Si Si Si Si Si Si Si Si Si Si Si Si Si Si Si Si Si Si Si Si Si Si Si Si Si Si Si Si Si Si Si Si Si Si Si S", "lowest_form_A": [[1.06, 0.37, 24.56], [5.57, 0.4, 24.54], [3.32, 4.34, 24.53], [7.97, 4.25, 24.55], [7.55, 7.92, 20.69], [5.98, 5.33, 20.61], [4.56, 2.67, 20.68], [4.52, 7.92, 20.72], [3.02, 5.29, 20.72], [1.55, 2.69, 20.7], [10.52, 7.92, 20.73], [9.03, 5.28, 20.68], [7.56, 2.7, 20.68], [9.04, 6.99, 22.15], [7.42, 4.5, 22.04], [6.11, 1.78, 22.13], [6.05, 7.07, 22.1], [4.52, 4.4, 22.07], [3.1, 1.82, 22.22], [12.05, 7.01, 22.23], [10.51, 4.35, 22.18], [9.1, 1.89, 22.15], [3.44, 1.45, 0.03], [10.17, 2.92, 24.44], [7.84, 1.64, 24.46], [5.56, 3.06, 24.4], [5.63, 5.58, 24.29], [12.51, 6.7, 0.02], [10.13, 5.7, 24.45], [7.74, 6.95, 24.43], [6.82, 6.05, 2.07], [11.32, 6.06, 2.09], [4.6, 2.15, 2.08], [9.1, 2.12, 2.09], [7.94, 4.1, 4.35], [3.43, 4.1, 4.34], [5.71, 0.18, 4.35], [1.2, 0.17, 4.36], [9.07, 2.14, 6.62], [4.55, 2.14, 6.62], [11.31, 6.06, 6.62], [6.8, 6.06, 6.62], [1.15, 0.18, 8.86], [5.72, 0.19, 8.87], [3.39, 4.08, 8.86], [7.92, 4.12, 8.9], [6.68, 6.02, 11.13], [11.4, 5.97, 11.18], [4.54, 2.13, 11.13], [8.94, 2.36, 11.17], [9.15, 7.02, 13.45], [7.66, 4.41, 13.52], [6.13, 1.89, 13.5], [6.08, 7.07, 13.59], [4.57, 4.47, 13.43], [3.04, 1.87, 13.52], [12.07, 7.06, 13.58], [10.51, 4.42, 13.49], [9.11, 1.68, 13.66], [7.56, 7.94, 15.0], [6.07, 5.32, 14.96], [4.57, 2.69, 14.93], [4.54, 7.86, 15.08], [3.05, 5.31, 14.96], [1.56, 2.7, 15.01], [10.55, 7.93, 14.98], [9.07, 5.31, 14.97], [7.6, 2.69, 15.01], [9.05, 7.06, 16.38], [7.56, 4.43, 16.38], [6.08, 1.82, 16.39], [6.05, 7.04, 16.42], [4.55, 4.43, 16.36], [3.07, 1.82, 16.4], [12.06, 7.04, 16.43], [10.58, 4.43, 16.39], [9.09, 1.81, 16.44], [7.54, 7.93, 17.84], [6.04, 5.3, 17.82], [4.56, 2.68, 17.83], [4.52, 7.92, 17.86], [3.04, 5.3, 17.84], [1.56, 2.69, 17.85], [10.54, 7.92, 17.84], [9.06, 5.31, 17.82], [7.57, 2.68, 17.84], [9.04, 7.04, 19.27], [7.54, 4.43, 19.24], [6.07, 1.81, 19.27], [6.02, 7.05, 19.26], [4.53, 4.43, 19.24], [3.06, 1.81, 19.29], [12.04, 7.05, 19.3], [10.56, 4.43, 19.28], [9.07, 1.81, 19.29], [9.06, 7.37, 2.08], [2.31, 0.81, 2.13], [4.57, 7.37, 2.14], [6.84, 0.83, 2.08], [6.85, 3.45, 2.04], [4.58, 4.75, 2.06], [2.32, 3.45, 2.07], [9.08, 4.75, 2.06], [10.19, 5.41, 4.38], [7.92, 6.71, 4.35], [5.69, 5.41, 4.36], [12.43, 6.71, 4.38], [7.97, 1.49, 4.36], [5.7, 2.79, 4.37], [3.46, 1.49, 4.37], [10.2, 2.79, 4.36], [2.29, 3.45, 6.63], [9.05, 4.75, 6.66], [6.82, 3.45, 6.64], [4.53, 4.75, 6.62], [4.53, 7.38, 6.67], [6.82, 0.83, 6.67], [9.04, 7.37, 6.64], [2.3, 0.83, 6.66], [3.41, 1.45, 8.93], [10.19, 2.77, 8.97], [7.94, 1.49, 8.97], [5.67, 2.79, 8.9], [5.67, 5.42, 8.85], [12.43, 6.73, 8.94], [10.16, 5.46, 8.96], [7.91, 6.74, 8.98], [4.61, 7.59, 11.36], [6.73, 0.66, 11.22], [6.71, 3.46, 11.21], [4.52, 4.78, 10.92], [2.32, 3.35, 11.19], [9.03, 4.97, 11.24], [3.28, 0.17, 11.81]], "top_of_the_easiest_route_A": [[1.06, 0.37, 24.56], [5.57, 0.4, 24.54], [3.32, 4.34, 24.53], [7.97, 4.25, 24.55], [7.55, 7.92, 20.69], [5.98, 5.33, 20.61], [4.56, 2.67, 20.68], [4.52, 7.92, 20.72], [3.02, 5.29, 20.72], [1.55, 2.69, 20.7], [10.52, 7.92, 20.73], [9.03, 5.28, 20.68], [7.56, 2.7, 20.68], [9.04, 6.99, 22.15], [7.42, 4.5, 22.04], [6.11, 1.78, 22.13], [6.05, 7.07, 22.1], [4.52, 4.4, 22.07], [3.1, 1.82, 22.22], [12.05, 7.01, 22.23], [10.51, 4.35, 22.18], [9.1, 1.89, 22.15], [3.44, 1.45, 0.03], [10.17, 2.92, 24.44], [7.84, 1.64, 24.46], [5.56, 3.06, 24.4], [5.63, 5.58, 24.29], [12.51, 6.7, 0.02], [10.13, 5.7, 24.45], [7.74, 6.95, 24.43], [6.87, 6.05, 2.06], [11.36, 6.06, 2.09], [4.64, 2.15, 2.07], [9.15, 2.12, 2.08], [8.03, 4.09, 4.34], [3.52, 4.1, 4.33], [5.8, 0.17, 4.34], [1.28, 0.16, 4.36], [9.2, 2.12, 6.6], [4.69, 2.12, 6.61], [11.43, 6.06, 6.61], [6.91, 6.06, 6.6], [1.31, 0.17, 8.9], [5.86, 0.16, 8.87], [3.59, 4.09, 8.81], [8.1, 4.08, 8.83], [6.9, 6.09, 11.12], [11.47, 5.83, 11.18], [4.62, 2.13, 11.17], [9.52, 2.24, 11.13], [9.01, 7.04, 13.49], [7.53, 4.4, 13.5], [5.89, 1.8, 13.64], [5.99, 7.1, 13.56], [4.49, 4.46, 13.47], [2.89, 1.82, 13.54], [11.95, 7.02, 13.58], [10.42, 4.38, 13.5], [8.85, 1.71, 13.6], [7.46, 7.94, 14.99], [5.99, 5.3, 14.94], [4.46, 2.69, 15.0], [4.45, 7.89, 15.05], [2.96, 5.31, 14.97], [1.44, 2.67, 15.0], [10.45, 7.9, 15.03], [8.97, 5.28, 14.96], [7.47, 2.67, 15.04], [8.98, 7.04, 16.4], [7.49, 4.42, 16.38], [6.0, 1.81, 16.44], [5.97, 7.04, 16.41], [4.48, 4.43, 16.38], [2.99, 1.82, 16.41], [11.99, 7.03, 16.43], [10.5, 4.42, 16.39], [9.01, 1.8, 16.44], [7.49, 7.92, 17.84], [5.99, 5.3, 17.82], [4.5, 2.68, 17.84], [4.47, 7.91, 17.86], [2.98, 5.3, 17.84], [1.5, 2.68, 17.85], [10.49, 7.91, 17.86], [9.01, 5.3, 17.83], [7.52, 2.68, 17.85], [9.01, 7.04, 19.28], [7.52, 4.43, 19.24], [6.04, 1.81, 19.28], [6.0, 7.05, 19.26], [4.51, 4.43, 19.24], [3.04, 1.81, 19.29], [12.02, 7.04, 19.3], [10.53, 4.43, 19.28], [9.05, 1.81, 19.29], [9.1, 7.36, 2.07], [2.36, 0.81, 2.13], [4.61, 7.37, 2.13], [6.88, 0.83, 2.07], [6.89, 3.44, 2.03], [4.62, 4.75, 2.05], [2.36, 3.45, 2.07], [9.13, 4.74, 2.05], [10.28, 5.4, 4.37], [8.0, 6.7, 4.34], [5.78, 5.4, 4.34], [12.51, 6.7, 4.37], [8.05, 1.48, 4.34], [5.78, 2.78, 4.36], [3.55, 1.48, 4.36], [10.28, 2.78, 4.34], [2.43, 3.44, 6.58], [9.16, 4.74, 6.64], [6.94, 3.43, 6.63], [4.66, 4.74, 6.63], [4.65, 7.37, 6.66], [6.95, 0.82, 6.62], [9.18, 7.37, 6.65], [2.43, 0.81, 6.64], [3.59, 1.47, 8.9], [10.35, 2.78, 8.79], [8.11, 1.49, 9.0], [5.86, 2.77, 8.98], [5.86, 5.4, 8.86], [12.55, 6.71, 8.96], [10.33, 5.37, 8.9], [8.06, 6.7, 8.89], [9.3, 7.36, 11.0], [2.52, 0.64, 11.22], [4.53, 7.42, 11.36], [7.13, 1.72, 11.41], [4.86, 4.7, 10.94], [9.01, 4.8, 11.24], [2.56, 3.44, 11.39]]}, "run_times": ["search for forms and paths on the learned potential PET-MAD, 2 runs (134 atoms): 56 to 1,471 s each on 16 vCPUs (AMD EPYC 9755, Intel Xeon).", "force constants on the learned potential PET-MAD, from which DFT's optimiser starts, 14 runs (134 atoms): 34 to 261 s each on 8 vCPUs (AMD EPYC, AMD EPYC 9755, Intel Xeon).", "r²SCAN relaxations of forms, paths and saddles in the DFT code, 17 runs (134 atoms): 12 to 232 s each on one H100.", "search for forms and paths on the learned potential PET-MAD, 16 runs (80 to 134 atoms): 2 to 566 s each on 8 vCPUs (AMD EPYC, AMD EPYC 9755, Intel Xeon).", "r²SCAN single point, with a search for lower electronic states, in the DFT code, 9 runs (134 to 432 atoms): 42 to 57 s each on one H100.", "PBEsol stresses of the perfect crystal, for its lattice, in the DFT code (3 atoms): 22 s on 16 vCPUs (AMD EPYC).", "PBEsol single point, with a search for lower electronic states, in the DFT code, 4 runs (134 to 432 atoms): 23 to 30 s each on one H100.", "RPBE stresses of the perfect crystal, for its lattice, in the DFT code (3 atoms): 25 s on 16 vCPUs (AMD EPYC).", "RPBE single point, with a search for lower electronic states, in the DFT code, 4 runs (134 to 432 atoms): 28 to 39 s each on one H100.", "r²SCAN single point, with a search for lower electronic states, in the DFT code (135 atoms): 44 s on one H200.", "PBEsol single point, with a search for lower electronic states, in the DFT code (135 atoms): 30 s on one H200.", "RPBE single point, with a search for lower electronic states, in the DFT code (135 atoms): 28 s on one H200.", "r²SCAN relaxations of forms, paths and saddles in the DFT code, 4 runs (80 atoms): 186 to 864 s each on 8 vCPUs (AMD EPYC, Intel Xeon).", "r²SCAN single point, with a search for lower electronic states, in the DFT code, 8 runs (80 to 81 atoms): 194 to 666 s each on 8 vCPUs (AMD EPYC, Intel Xeon).", "PBEsol single point, with a search for lower electronic states, in the DFT code, 5 runs (80 to 81 atoms): 75 to 192 s each on 8 vCPUs (AMD EPYC).", "RPBE single point, with a search for lower electronic states, in the DFT code, 5 runs (80 to 81 atoms): 96 to 445 s each on 8 vCPUs (AMD EPYC, Intel Xeon).", "r²SCAN relaxation (80 atoms): 57 s on 8 vCPUs (Intel Xeon).", "r²SCAN relaxation (431 atoms): 17 s on one H100."]}